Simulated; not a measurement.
{"material": "amorphous Si₅₉Y₄₁ oxide", "family": "silicate, aluminate and oxynitride glasses", "design": {"Al": 0, "Mg": 0, "Sr": 0, "La": 0, "Y": 41, "Sc": 0, "Ta": 0, "Ti": 0, "nitrogen": 0}, "nominal_atomic_percent": {"Si": 21.11, "Y": 14.67, "O": 64.22}, "method": "One small cell of this glass, which a learned potential quenched from the melt. r²SCAN in the DFT code relaxed the atoms without spin, in a cell whose volume the potential had set, and HSE06 was run on the result. A gap lies between a cell's highest filled and lowest empty levels at Γ, so tail and defect states count. The formation energy is from the elements' crystals and O₂ and N₂ molecules, with no correction. The quench is many orders of magnitude faster than any real melt's, and the glass has no hydrogen or pores, so a deposited film may be denser or lighter. This composition may crystallise or unmix when it is really melted.", "check_against_measurements": "None of these values has been checked against measurements.", "atoms_in_the_cell": {"O": 52, "Si": 17, "Y": 12}, "shows_crystalline_order": false, "formation_energy_ev_per_atom": -3.269, "r2scan_gap_ev": 4.899, "hse06_gap_ev": 5.982, "relaxation": {"converged": true, "steps": 6, "energy_change_ev": -0.083, "largest_force_left_ev_per_angstrom": 0.05}, "structure_from_the_learned_potential": {"cubic_cell_side_angstrom": 10.396, "positions_angstrom": {"O": [[6.846, 4.831, 9.943], [4.328, 4.411, 9.185], [5.335, 9.163, 2.541], [1.809, 3.174, 8.791], [1.725, 6.933, 3.655], [3.041, 1.123, 2.148], [3.766, 9.397, 7.006], [0.849, 6.067, 6.025], [0.243, 3.062, 5.684], [7.496, 9.953, 3.962], [7.469, 0.216, 1.502], [3.05, 1.166, 9.823], [5.545, 7.365, 0.537], [6.014, 7.897, 8.47], [5.049, 9.785, 10.036], [0.747, 7.737, 10.112], [4.983, 0.881, 5.669], [0.496, 0.746, 9.048], [8.201, 2.414, 4.827], [2.283, 3.741, 4.1], [5.207, 3.537, 5.426], [8.367, 8.259, 7.042], [9.433, 7.075, 4.181], [7.239, 3.43, 2.122], [1.309, 9.027, 6.814], [6.808, 5.699, 4.949], [2.537, 0.042, 4.8], [6.239, 2.62, 8.616], [9.365, 4.57, 9.057], [5.692, 8.63, 5.607], [5.149, 2.101, 0.743], [4.793, 6.516, 2.89], [2.84, 3.456, 0.667], [2.498, 5.751, 0.401], [6.367, 0.09, 7.524], [5.758, 1.372, 3.105], [8.916, 5.784, 1.08], [8.305, 6.943, 9.367], [2.105, 5.489, 8.418], [4.607, 3.602, 2.757], [0.22, 2.309, 3.127], [6.251, 4.84, 7.35], [8.852, 1.795, 7.277], [10.354, 4.867, 3.79], [8.246, 9.403, 9.363], [9.926, 0.443, 5.348], [2.275, 1.172, 7.202], [2.828, 8.151, 1.326], [4.219, 5.966, 5.985], [10.385, 9.505, 2.197], [3.449, 7.693, 9.25], [7.277, 7.364, 2.556]], "Si": [[2.269, 7.375, 0.048], [0.718, 3.442, 4.105], [1.86, 1.511, 8.776], [2.746, 4.463, 9.634], [5.699, 7.577, 2.14], [2.414, 10.143, 6.391], [5.809, 2.753, 2.145], [9.413, 1.917, 5.768], [6.463, 10.312, 2.767], [5.554, 5.09, 5.84], [7.631, 8.135, 8.48], [5.876, 4.193, 8.808], [4.961, 8.246, 9.708], [5.273, 9.883, 6.464], [8.375, 5.405, 9.982], [0.449, 6.369, 4.466], [3.457, 1.93, 0.804]], "Y": [[7.535, 7.916, 4.957], [6.599, 2.168, 6.466], [2.747, 7.078, 7.02], [0.398, 4.469, 7.565], [6.598, 0.718, 9.731], [9.813, 10.018, 7.569], [2.085, 9.441, 2.799], [9.224, 0.691, 3.084], [9.324, 8.1, 0.848], [8.064, 5.218, 3.071], [3.788, 2.048, 4.263], [3.145, 5.297, 2.604]]}}, "structure_relaxed_by_dft": {"cubic_cell_side_angstrom": 10.396, "positions_angstrom": {"O": [[6.831, 4.854, 9.952], [4.323, 4.427, 9.184], [5.356, 9.163, 2.544], [1.786, 3.172, 8.829], [1.72, 6.922, 3.667], [3.043, 1.132, 2.162], [3.771, 9.426, 7.019], [0.829, 6.07, 6.034], [0.241, 3.052, 5.674], [7.52, 9.941, 3.939], [7.472, 0.238, 1.494], [3.026, 1.157, 9.848], [5.52, 7.35, 0.559], [6.02, 7.882, 8.485], [5.055, 9.77, 10.044], [0.762, 7.727, 10.065], [5.023, 0.877, 5.658], [0.491, 0.733, 9.064], [8.192, 2.43, 4.819], [2.285, 3.742, 4.11], [5.178, 3.547, 5.444], [8.346, 8.276, 7.035], [9.434, 7.078, 4.185], [7.235, 3.426, 2.091], [1.314, 9.048, 6.79], [6.803, 5.679, 4.945], [2.542, 0.082, 4.81], [6.223, 2.622, 8.645], [9.306, 4.554, 9.006], [5.704, 8.632, 5.637], [5.149, 2.096, 0.746], [4.753, 6.556, 2.944], [2.841, 3.45, 0.681], [2.498, 5.751, 0.395], [6.374, 0.091, 7.55], [5.773, 1.376, 3.107], [8.925, 5.774, 1.044], [8.312, 6.948, 9.349], [2.097, 5.476, 8.413], [4.608, 3.61, 2.76], [0.22, 2.312, 3.105], [6.277, 4.817, 7.355], [8.87, 1.772, 7.261], [10.351, 4.857, 3.785], [8.242, 9.402, 9.368], [9.92, 0.448, 5.314], [2.26, 1.182, 7.219], [2.821, 8.139, 1.321], [4.249, 5.995, 6.032], [0.025, 9.484, 2.195], [3.454, 7.692, 9.243], [7.252, 7.333, 2.564]], "Si": [[2.281, 7.371, 0.035], [0.717, 3.431, 4.094], [1.847, 1.509, 8.794], [2.742, 4.456, 9.642], [5.681, 7.57, 2.163], [2.426, 10.165, 6.397], [5.808, 2.753, 2.143], [9.399, 1.916, 5.745], [6.478, 10.314, 2.763], [5.559, 5.088, 5.856], [7.629, 8.141, 8.472], [5.875, 4.193, 8.82], [4.972, 8.232, 9.713], [5.284, 9.889, 6.481], [8.362, 5.41, 9.953], [0.44, 6.359, 4.469], [3.46, 1.929, 0.815]], "Y": [[7.518, 7.904, 4.938], [6.603, 2.188, 6.485], [2.743, 7.075, 7.018], [0.393, 4.445, 7.557], [6.603, 0.713, 9.738], [9.814, 10.027, 7.541], [2.119, 9.449, 2.794], [9.243, 0.681, 3.06], [9.347, 8.106, 0.801], [8.076, 5.205, 3.055], [3.813, 2.066, 4.273], [3.128, 5.314, 2.598]]}}, "run_times": ["a learned potential's quench at 7 K/ps in LAMMPS, 4 melts to a run, 4 runs (397 to 402 atoms): 2,798 to 2,908 s each on 4 vCPUs (Intel Xeon).", "a learned potential's quench of 6 small cells in LAMMPS (81 atoms): 306 s on 4 vCPUs (AMD EPYC).", "r²SCAN relaxation, 6 runs (81 atoms): 14 to 54 s each on 16 vCPUs (AMD EPYC, Intel Xeon).", "r²SCAN single point, 6 runs (81 atoms): 6 to 13 s each on 16 vCPUs (AMD EPYC, Intel Xeon).", "HSE06 single point, 6 runs (81 atoms): 14 to 21 s each on 16 vCPUs (AMD EPYC, Intel Xeon)."]}